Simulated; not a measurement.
{"material": "Fd-3m LuRh₂(110) on Ia-3 In₂O₃(110)", "family": "metals on semiconductors and insulators", "design": {"substrate": "In2O3", "film": "LuRh2", "fit": 1}, "method": "One abrupt interface between two stoichiometric slabs in vacuum, at 0 K, with the film strained to the substrate. The bulk runs that line the slabs up are on that build too, but HSE06's edges are from an earlier one, and keep the places that they have there against the middle of r²SCAN+rVV10's gap. Indices are on the axes of each space group's standard setting. Each crystal was relaxed beforehand in r²SCAN+rVV10 in VASP. The learned potential PET-MAD ranked its faces and endings, and with D3 chose the arrangement, and but for magnetic metals and some other magnets set the film's thinning and inner displacements and each slab's far face, which DFT holds as they are. On earlier builds of our DFT code (PAW, 480 eV, dipole correction), r²SCAN+rVV10 first relaxed up to 6 Å on each side of the interface, and the same atoms of each slab alone, for up to three pairs of endings. The values are those of the pair with the highest work of separation less the cost of its two cuts, which is the potential's less what the bare slabs gain in DFT. Band edges are those of the unstrained bulk crystals in HSE06, plus any spin–orbit shift, lined up by the atoms' potentials in each slab's middle, and followed to the interface along any field there. The spin–orbit shifts of In₂O₃ are from r²SCAN in VASP.", "check_against_measurements": {"summary": "The barriers were compared with published measurements on 249 pairs, whatever face was measured and with a pair's two barriers related by its measured gap, and were 0.45 eV off for electrons and 0.53 for holes (root mean square), with the largest misses on wide gaps. Their differences between two substrates under one metal beat predicting none, though for electrons only narrowly without the gaps of over 5 eV, but those between two metals on one substrate didn't: they were 0.44 eV off against 0.38, though 70% of those measured at 0.2 eV or more had the right sign. The works were compared with those of 62 pairs, mostly from liquid drops on ceramics or glass and then raised by 28% (the median by which the solid metals' calculated surface energies exceed their liquids' measured surface tensions), and were 0.76 J/m² too high on average, most of all on nitrides, SiC and diamond, and their differences were worse than predicting none (1.04 against 0.54 J/m²). The dipole is unchecked. Where two metals' barriers were calculated to differ by 0.65 eV or more, the measured difference was typically a third of that, so a ranking of metals is the calculation's, and may not hold in real contacts. The 25 electron barriers that were calculated at 0.6 eV or less, with 1.5 eV or more for holes, were 0.5 eV too low on average. About a fifth of the library was added after this comparison: most of its magnets, ordered alloys and semimetals, every crystal of over 24 atoms, and those with Pr, Nd or a noble gas. Eleven electron barriers with those metals, seven of them Cr's, were then 0.77 eV off, or 0.43 without Cr on BN, which was 2.2 eV too low. Three more were stopped unfinished.", "properties": {"electron barrier": {"bar": "missed, with an error in a change of substrate of 0.63 eV, against a bar of 0.40 and 1.31 for predicting no change", "least_change_taken_as_resolved": "0.65 eV"}, "hole barrier": {"bar": "missed, with an error in a change of substrate of 0.80 eV, against a bar of 0.40 and 1.71 for predicting no change", "least_change_taken_as_resolved": "0.8 eV"}}, "failed": {"a barrier's change between two metals on one substrate": "an error of 0.44 eV, against a bar of 0.40 and 0.38 for predicting no change", "work of separation": "an error in a change of 1.04 J/m², against a bar of 0.45 and 0.54 for predicting no change"}}, "known_limit": "Against measurements of liquid metals on crystals with a gap, this method's works of separation did worse than predicting no change. They are those of ideal, clean faces, and can be many times the measured ones, above all on diamond, SiC and nitrides.", "warnings": ["Only those faces of In₂O₃ that have small cells were tried, so it may have one of lower energy.", "Nothing tests how far the two crystals would react in time, or whether this interface could be grown. Other faces, endings or oxygen contents can give very different values."], "caution": "Some of these results are doubtful; see the notes after them.", "substrate": {"formula": "In2O3", "space_group": "Ia-3", "lattice_lengths_A": [10.15, 10.15, 10.15], "face": "(110)", "cells_in_the_ending": 1, "outer_planes_before_relaxing": "In₃O₃, InO₃ at 0.4 Å, InO₃ at 1.8 Å, In₃O₂ at 2.1 Å", "on_the_relaxed_bare_face": "each element's outermost atom lies at a depth of 0.0 Å for O and 0.2 Å for In", "hse06_gap_eV": 2.6, "r2scan_rvv10_gap_without_spin_orbit_coupling_eV": 1.63, "spin_orbit_coupling_included": true, "bare_ionisation_energy_eV": 7.08, "bare_electron_affinity_eV": 4.47}, "film": {"formula": "LuRh2", "space_group": "Fd-3m", "lattice_lengths_A": [7.389, 7.389, 7.389], "face": "(110)", "cells_in_the_ending": 1, "outer_planes_before_relaxing": "Lu₂Rh₂, Rh₂ at 1.3 Å, Lu₂Rh₂ at 2.6 Å", "on_the_relaxed_bare_face": "each element's outermost atom lies at a depth of 0.0 Å for Rh and 0.1 Å for Lu", "note": "The lattice lengths are the unstrained crystal's, and the bare levels the strained film's.", "bare_work_function_eV": 4.0}, "fit": "2 cells of LuRh₂(110) on 1 of In₂O₃(110), with [1-12] along [1-1-1], in 72.9 Å² and 180 atoms; the film is strained by −2.9% and −2.9% in the plane and +2.9% along its normal", "values": {"electron_barrier_eV": -0.34, "hole_barrier_eV": 2.94, "work_of_separation_J_per_m2": 3.51, "shortest_distance_across_A": 2.07, "interface_dipole_eV": -0.13}, "standard_errors": {"electron_barrier_eV": 0.34, "hole_barrier_eV": 0.34, "interface_dipole_eV": 0.34}, "definitions": {"electron_barrier_eV": "The substrate's conduction edge less the Fermi level.", "hole_barrier_eV": "The Fermi level less the substrate's valence edge.", "work_of_separation_J_per_m2": "The energy to part the interface into two relaxed slabs, with the film still strained.", "shortest_distance_across_A": "The shortest distance between an atom of the substrate and one of the film.", "interface_dipole_eV": "How far joining raises the film's levels against the substrate's, from where a common vacuum level puts them.", "standard_errors": "Rough allowances for tied endings, a field in a slab, charge in r²SCAN's bands or a semimetal's gap on the k-mesh. They aren't statistical, and leave out the method's own error."}, "search": ["the learned potential PET-MAD, with D3's dispersion, relaxed 64 placings of 6 pairs of endings, and has a work of separation of 3.49 J/m² for this one", "In₂O₃ ends, before relaxing and in one cell of its face, in In₃O₃, InO₃ at 0.4 Å, InO₃ at 1.8 Å, In₃O₂ at 2.1 Å", "LuRh₂ ends, before relaxing and in one cell of its face, in Lu₂Rh₂, Rh₂ at 1.3 Å, Lu₂Rh₂ at 2.6 Å"], "other_endings": ["in the same DFT with In₂O₃ ending in InO₃, In₃O₂ at 0.4 Å, O at 0.6 Å, In₃O₃ at 2.0 Å, which ranks 0.28 J/m² behind: electron barrier −0.44 eV, hole barrier 3.04 eV, dipole −0.07 eV and work of separation 3.23 J/m², with a bare ionisation energy of 7.11 eV for In₂O₃ and Lu–O nearest across (its joined cell's furthest atom, of O, moved 2.43 Å; less sure, for charge in r²SCAN's own bands, a negative barrier, a rearranged joined cell and the start of a reaction or of mixing)", "in the same DFT with In₂O₃ ending in InO₃, In₃O₂ at 0.4 Å, O at 0.6 Å, In₃O₃ at 2.0 Å and LuRh₂ ending in Rh, Lu₂Rh₂ at 1.3 Å, Rh₂ at 2.6 Å (the cut goes through a plane of Rh₂, and leaves it partly filled, with Rh), which ranks 0.70 J/m² behind: electron barrier −0.31 eV, hole barrier 2.92 eV, dipole +0.03 eV and work of separation 2.75 J/m², with a bare ionisation energy of 7.11 eV for In₂O₃, a bare work function of 4.23 eV for LuRh₂ and Lu–O nearest across (its joined cell's furthest atom, of O, moved 1.84 Å; less sure, for charge in r²SCAN's own bands, a negative barrier, a rearranged joined cell and the start of a reaction or of mixing)"], "bonding": "shortest distance across 2.07 Å (Lu–O, the film's atom first); contacts within 1.17 times their covalent radii and 0.7 Å of both atoms' shortest: Lu–O 15.1 per nm² at 2.07–2.41 Å, Rh–In 13.7 per nm² at 2.55–3.04 Å", "structure": {"cell_A": [[8.79, 0.0, 0.0], [-2.93, 8.288, 0.0], [0.0, 0.0, 48.0]], "symbols": "O O In O In In O In O O In O O O In In O O O In O O In O In In O In O O In O O O In In O O O In O O In O In In O In O O In O O O In In O O O In O O In O In In O In O O In O O O In In O O O In O O In O In In O In O O In O O O In In O O O In O O In O In In O In O O In O O O In In O O O In Rh Rh Lu Lu Rh Rh Rh Rh Lu Lu Rh Rh Rh Rh Lu Lu Rh Rh Rh Rh Lu Lu Rh Rh Rh Rh Lu Lu Rh Rh Rh Rh Lu Lu Rh Rh Rh Rh Lu Lu Rh Rh Rh Rh Lu Lu Rh Rh Rh Rh Lu Lu Rh Rh Rh Rh Lu Lu Rh Rh", "substrate_atoms": 120, "positions_from_the_learned_potential_A": [[5.24, 4.04, 6.96], [7.97, 2.08, 7.01], [1.26, 2.32, 7.25], [2.67, 6.65, 7.18], [1.46, 8.29, 7.37], [-1.46, 4.17, 7.37], [3.27, 1.74, 7.19], [4.65, 6.02, 7.54], [-2.01, 6.25, 7.49], [0.71, 4.32, 7.47], [4.57, 2.97, 8.7], [0.42, 7.23, 8.88], [0.98, 1.2, 8.98], [5.42, 0.96, 8.94], [7.53, 1.32, 9.03], [1.67, 5.47, 8.96], [4.9, 7.5, 9.18], [6.7, 3.36, 9.26], [3.73, 4.88, 9.19], [-1.68, 7.34, 9.28], [0.86, 4.14, 10.48], [3.62, 2.29, 10.54], [4.19, 0.14, 10.61], [6.53, 5.86, 10.78], [1.47, 2.06, 10.87], [4.38, 6.21, 10.84], [2.23, 6.55, 10.88], [-1.25, 4.0, 11.09], [8.11, 1.84, 11.11], [-0.83, 8.26, 11.16], [1.66, 5.04, 12.38], [5.01, 7.53, 12.46], [5.01, 0.75, 12.46], [3.89, 4.94, 12.52], [4.2, 2.83, 12.62], [-1.66, 6.97, 12.62], [6.29, 3.24, 12.72], [1.97, 2.9, 12.78], [-0.43, 5.16, 12.79], [7.13, 1.17, 12.86], [-0.69, 8.17, 14.09], [1.97, 6.18, 14.16], [4.2, 6.35, 14.18], [-0.43, 2.22, 14.35], [-1.47, 4.14, 14.42], [4.4, 0.0, 14.42], [6.29, 6.06, 14.48], [1.66, 1.93, 14.66], [3.89, 2.11, 14.68], [6.55, 0.11, 14.74], [-1.27, 7.11, 15.97], [6.29, 3.13, 16.05], [3.89, 5.39, 16.05], [-0.43, 5.05, 16.11], [1.66, 5.46, 16.21], [7.52, 1.31, 16.21], [1.97, 3.35, 16.31], [0.85, 7.53, 16.37], [0.85, 0.76, 16.37], [4.2, 3.25, 16.45], [3.78, 8.29, 17.68], [-2.24, 6.44, 17.75], [7.13, 4.28, 17.76], [3.62, 1.74, 17.94], [4.4, 6.22, 18.0], [1.47, 2.07, 18.0], [-0.69, 2.41, 18.07], [1.66, 8.15, 18.25], [2.24, 5.99, 18.26], [5.01, 4.15, 18.33], [7.52, 0.9, 19.56], [2.08, 3.39, 19.64], [-0.85, 4.9, 19.64], [0.96, 0.79, 19.7], [-1.66, 6.97, 19.8], [4.2, 2.83, 19.8], [0.43, 7.38, 19.9], [4.9, 7.04, 19.96], [5.43, 1.02, 19.96], [1.27, 5.32, 20.04], [5.17, 4.03, 21.27], [7.83, 2.04, 21.33], [1.27, 2.21, 21.35], [2.5, 6.37, 21.53], [4.4, 0.0, 21.59], [-1.47, 4.14, 21.59], [3.36, 1.92, 21.66], [4.59, 6.08, 21.83], [-1.97, 6.25, 21.85], [0.69, 4.26, 21.92], [4.57, 2.93, 23.13], [0.46, 7.29, 23.26], [0.93, 1.33, 23.3], [5.44, 0.93, 23.26], [7.52, 1.3, 23.42], [1.66, 5.45, 23.38], [4.93, 7.47, 23.55], [6.69, 3.35, 23.51], [3.76, 4.83, 23.51], [-1.63, 7.49, 23.56], [0.8, 4.3, 25.06], [3.59, 2.28, 25.03], [4.26, 0.14, 24.88], [-1.97, 6.01, 25.04], [1.48, 2.19, 25.25], [4.55, 5.97, 25.09], [2.4, 6.53, 25.17], [7.34, 4.04, 25.33], [-0.65, 2.03, 25.55], [2.09, 0.14, 25.56], [1.19, 5.68, 26.69], [8.48, 0.57, 28.31], [5.58, 0.7, 26.42], [5.07, 6.79, 26.93], [4.4, 2.33, 27.08], [-1.59, 7.06, 26.98], [5.31, 4.16, 26.31], [3.0, 5.57, 28.01], [1.59, 2.68, 27.69], [-0.66, 2.55, 27.67], [2.65, 6.8, 41.04], [-2.21, 7.12, 41.04], [4.7, 5.34, 39.99], [7.46, 0.28, 39.99], [4.61, 0.74, 39.87], [0.22, 6.95, 39.86], [-1.97, 6.95, 38.49], [2.41, 6.97, 38.49], [6.09, 1.25, 37.24], [3.14, 0.23, 37.24], [3.15, 4.89, 37.18], [4.62, 6.96, 37.18], [2.42, 6.96, 35.85], [-1.97, 6.96, 35.84], [4.63, 5.4, 34.5], [7.53, 0.24, 34.5], [4.62, 0.74, 34.5], [0.22, 6.96, 34.5], [-2.03, 6.91, 33.14], [2.5, 7.0, 33.2], [6.22, 1.15, 31.66], [3.15, 0.23, 31.9], [3.09, 4.92, 31.9], [4.63, 6.91, 31.57], [2.23, 7.0, 30.58], [-1.82, 6.8, 30.49], [5.06, 5.07, 28.26], [3.62, 7.98, 27.95], [4.37, 0.79, 29.39], [0.26, 6.96, 28.89], [-0.28, 2.65, 41.04], [3.65, 2.97, 41.04], [1.77, 1.2, 39.99], [1.6, 4.42, 39.99], [-1.25, 4.89, 39.87], [6.08, 2.81, 39.86], [3.89, 2.81, 38.49], [-0.52, 2.82, 38.49], [0.23, 5.4, 37.24], [6.07, 4.38, 37.24], [0.22, 0.74, 37.18], [1.69, 2.81, 37.18], [-0.51, 2.82, 35.85], [3.89, 2.82, 35.84], [1.7, 1.25, 34.5], [1.67, 4.38, 34.5], [-1.24, 4.89, 34.5], [6.08, 2.82, 34.5], [3.91, 2.82, 33.16], [-0.52, 2.79, 33.18], [0.2, 5.39, 31.82], [6.01, 4.4, 31.67], [0.26, 0.7, 31.87], [1.68, 2.79, 31.84], [-0.55, 2.92, 30.59], [3.91, 2.87, 30.59], [1.49, 1.06, 29.21], [1.85, 4.27, 29.22], [-1.07, 4.82, 28.97], [6.05, 2.71, 29.31]], "relaxed_positions_A": [[5.24, 4.04, 6.96], [7.97, 2.08, 7.01], [1.26, 2.32, 7.25], [2.67, 6.65, 7.18], [1.46, 8.29, 7.37], [-1.46, 4.17, 7.37], [3.27, 1.74, 7.19], [4.65, 6.02, 7.54], [-2.01, 6.25, 7.49], [0.71, 4.32, 7.47], [4.57, 2.97, 8.7], [0.42, 7.23, 8.88], [0.98, 1.2, 8.98], [5.42, 0.96, 8.94], [7.53, 1.32, 9.03], [1.67, 5.47, 8.96], [4.9, 7.5, 9.18], [6.7, 3.36, 9.26], [3.73, 4.88, 9.19], [-1.68, 7.34, 9.28], [0.86, 4.14, 10.48], [3.62, 2.29, 10.54], [4.19, 0.14, 10.61], [6.53, 5.86, 10.78], [1.47, 2.06, 10.87], [4.38, 6.21, 10.84], [2.23, 6.55, 10.88], [-1.25, 4.0, 11.09], [8.11, 1.84, 11.11], [-0.83, 8.26, 11.16], [1.66, 5.04, 12.38], [5.01, 7.53, 12.46], [5.01, 0.75, 12.46], [3.89, 4.94, 12.52], [4.2, 2.83, 12.62], [-1.66, 6.97, 12.62], [6.29, 3.24, 12.72], [1.97, 2.9, 12.78], [-0.43, 5.16, 12.79], [7.13, 1.17, 12.86], [-0.69, 8.17, 14.09], [1.97, 6.18, 14.16], [4.2, 6.35, 14.18], [-0.43, 2.22, 14.35], [-1.47, 4.14, 14.42], [4.4, 0.0, 14.42], [6.29, 6.06, 14.48], [1.66, 1.93, 14.66], [3.89, 2.11, 14.68], [6.55, 0.11, 14.74], [-1.27, 7.11, 15.97], [6.29, 3.13, 16.05], [3.89, 5.39, 16.05], [-0.43, 5.05, 16.11], [1.66, 5.46, 16.21], [7.52, 1.31, 16.21], [1.97, 3.35, 16.31], [0.85, 7.53, 16.37], [0.85, 0.76, 16.37], [4.2, 3.25, 16.45], [3.78, 8.29, 17.68], [-2.24, 6.44, 17.75], [7.13, 4.28, 17.76], [3.62, 1.74, 17.94], [4.4, 6.22, 18.0], [1.47, 2.07, 18.0], [-0.69, 2.41, 18.07], [1.66, 8.15, 18.25], [2.24, 5.99, 18.26], [5.01, 4.15, 18.33], [7.52, 0.9, 19.56], [2.08, 3.39, 19.64], [-0.85, 4.9, 19.64], [0.96, 0.79, 19.7], [-1.66, 6.97, 19.8], [4.2, 2.83, 19.8], [0.43, 7.38, 19.9], [4.9, 7.04, 19.96], [5.43, 1.02, 19.96], [1.27, 5.32, 20.04], [5.17, 4.03, 21.27], [7.83, 2.04, 21.33], [1.27, 2.21, 21.35], [2.5, 6.37, 21.53], [4.4, 0.0, 21.59], [-1.47, 4.14, 21.59], [3.36, 1.92, 21.66], [4.59, 6.08, 21.83], [-1.97, 6.25, 21.85], [0.69, 4.26, 21.92], [4.6, 2.93, 23.16], [0.46, 7.29, 23.25], [0.95, 1.31, 23.27], [5.45, 0.93, 23.24], [7.53, 1.32, 23.46], [1.64, 5.43, 23.38], [4.91, 7.48, 23.51], [6.71, 3.38, 23.56], [3.74, 4.83, 23.48], [-1.63, 7.48, 23.57], [0.83, 4.24, 25.0], [3.6, 2.24, 25.01], [4.28, 0.13, 24.88], [-2.03, 6.01, 25.0], [1.5, 2.18, 25.22], [4.52, 5.97, 25.06], [2.35, 6.51, 25.2], [7.33, 4.06, 25.47], [-0.62, 1.95, 25.53], [2.1, 0.12, 25.55], [1.15, 5.6, 26.69], [8.58, 0.45, 28.25], [5.58, 0.68, 26.44], [5.02, 6.79, 26.89], [4.38, 2.33, 27.09], [-1.64, 7.1, 26.97], [5.17, 4.16, 26.26], [3.01, 5.58, 28.04], [1.69, 2.62, 27.7], [-0.63, 2.39, 27.65], [2.63, 6.84, 41.01], [-2.22, 7.17, 41.01], [4.68, 5.39, 39.95], [7.45, 0.33, 39.95], [4.6, 0.79, 39.84], [0.21, 7.0, 39.83], [-1.98, 7.0, 38.46], [2.4, 7.01, 38.46], [6.08, 1.3, 37.2], [3.12, 0.28, 37.2], [3.14, 4.94, 37.15], [4.6, 7.01, 37.15], [2.41, 7.01, 35.81], [-1.99, 7.01, 35.81], [4.62, 5.44, 34.47], [7.52, 0.29, 34.47], [4.6, 0.79, 34.47], [0.21, 7.01, 34.47], [-2.05, 7.01, 33.17], [2.48, 7.05, 33.18], [6.27, 1.2, 31.58], [3.15, 0.27, 31.88], [3.08, 4.95, 31.89], [4.61, 6.94, 31.6], [2.23, 7.03, 30.58], [-1.85, 6.76, 30.5], [5.08, 5.09, 28.19], [3.6, 7.91, 27.94], [4.43, 0.84, 29.35], [0.23, 6.96, 29.02], [-0.3, 2.7, 41.01], [3.64, 3.02, 41.01], [1.75, 1.25, 39.95], [1.59, 4.47, 39.95], [-1.26, 4.93, 39.84], [6.07, 2.86, 39.83], [3.88, 2.86, 38.46], [-0.53, 2.87, 38.46], [0.22, 5.44, 37.2], [6.05, 4.43, 37.2], [0.21, 0.79, 37.15], [1.67, 2.86, 37.15], [-0.52, 2.87, 35.81], [3.87, 2.86, 35.81], [1.69, 1.3, 34.47], [1.66, 4.43, 34.47], [-1.26, 4.94, 34.47], [6.07, 2.86, 34.47], [3.88, 2.86, 33.16], [-0.52, 2.82, 33.15], [0.2, 5.41, 31.8], [5.98, 4.45, 31.68], [0.24, 0.74, 31.78], [1.69, 2.81, 31.8], [-0.54, 3.05, 30.51], [3.94, 2.86, 30.61], [1.53, 1.04, 29.22], [1.9, 4.24, 29.21], [-0.92, 4.83, 28.36], [6.08, 2.86, 29.25]], "largest_force_eV_per_A": 0.032}, "notes_on_the_results": {"warnings": ["The Fermi level has reached r²SCAN's own conduction band, whose carriers hold it back, so the barriers are less sure. The edges are read just behind the relaxed atoms.", "A negative barrier's size isn't reliable, since the edges were corrected after the charge had settled, and the k-mesh misses the band's extremum. It means that there is little or no barrier, and that the other is about the gap.", "The joined cell has rearranged, moving an atom of O in In₂O₃ by 3.4 Å and an atom of Lu in LuRh₂ by 1.7 Å, and another search could end elsewhere.", "The crystals have begun to react or mix, and the values include that. These atoms have lost at least half of their shortest bonds to their own crystal, and are bonded to the other: 1 O of In₂O₃ (from In to Lu) and 1 Lu of LuRh₂ (from Rh to O).", "The 4f electrons of Lu are held in the core, as for a trivalent atom. The earlier builds, which ran the first relaxations and any first HSE06 run, had pslibrary's PAW files with an added f projector that was set by agreement with VASP."]}, "run_times": ["structure search with the learned potential PET-MAD and D3 (180 atoms): 519 s on 16 vCPUs (Intel Xeon).", "r²SCAN+rVV10 potentials and edges of a bulk crystal in our DFT code (40 atoms): 42 s on 16 vCPUs (Intel Xeon).", "HSE06 band edges of a bulk crystal in our DFT code (40 atoms): 15 s on 60 vCPUs (AMD EPYC).", "r²SCAN+rVV10 relaxation of a slab in our DFT code, 5 runs (60 to 180 atoms): 243 to 3,108 s each on 16 vCPUs (Intel Xeon).", "r²SCAN+rVV10 single point of a slab in our DFT code, 3 runs (180 atoms): 820 to 1,095 s each on 60 vCPUs (Intel Xeon).", "r²SCAN+rVV10 relaxation of a slab in our DFT code, 2 runs (120 atoms): 98 to 99 s each on 16 vCPUs (Intel Xeon).", "r²SCAN+rVV10 single point of a slab in our DFT code, 2 runs (120 atoms): 124 to 185 s each on 16 vCPUs (Intel Xeon).", "r²SCAN+rVV10 single point of a slab in our DFT code, 2 runs (60 atoms): 278 to 301 s each on 16 vCPUs (Intel Xeon).", "r²SCAN+rVV10 single point of a slab in our DFT code, 3 runs (180 atoms): 185 to 262 s each on 32 vCPUs (AMD EPYC).", "r²SCAN+rVV10 single point of a slab in our DFT code, 4 runs (60 to 120 atoms): 68 to 182 s each on 16 vCPUs (Intel Xeon).", "potentials and band edges of a bulk crystal in our DFT code, in r²SCAN+rVV10 (40 atoms): 19 s on 16 vCPUs (Intel Xeon).", "HSE06 band edges of In₂O₃, at listed points and over the zone, in our DFT code (40 atoms): 23 s on 16 vCPUs (Intel Xeon)."]}